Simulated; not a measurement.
{"subject": "a clean grain boundary", "material": "RhAl (CsCl type)", "boundary": "Σ9 (111)/(-1-15)[1-10] asymmetric tilt boundary", "method": "Plane-wave PAW DFT in our DFT code, at 0 K, without vibrations or spin–orbit coupling. The cell is a periodic bicrystal of 96 atoms, with two equivalent boundaries about 14 Å apart. r²SCAN relaxed its atoms (to 0.01 eV/Å, from a shaken start in place of the program's test for saddles) and its third vector, with the other two held at r²SCAN's bulk lattice. The boundary's energy is the bicrystal's excess over the perfect crystal, on the same k-points in the plane. The work of separation is the energy to part one boundary into two faces in the same repeat, so it has no plastic work and no larger reconstruction. The faces are as the cut leaves them, and may keep part of the boundary. r²SCAN relaxed the faces on a coarser mesh, and their energy is on the bicrystal's. The values in PBEsol and RPBE are single points on r²SCAN's structures, scaled evenly to each method's own bulk volume. The bicrystal's mesh has 72 k-points, a Gaussian smearing of 0.15 eV is extrapolated to none, and the smooth cutoff's middle is 450 eV in r²SCAN, 450 eV in PBEsol and 450 eV in RPBE. The search for lower electronic states was on for these energies.", "search": "Potentials only proposed the structures. 717 trials, many with annealing, varied the grains' slide and the boundary's number of atoms, in repeats of up to 2 coincidence cells, at the crystal's own composition. Most ran on the learned potential NEP89, and the learned potential PET-MAD ranked the best. The first two searches, which were independent, ended on the same energy. r²SCAN relaxed 5 candidates, and this is the lowest that ended soundly, or the simplest within 0.003 J/m² plus 0.7% of it. The cut is the weakest that the potential found among 66 flat and wavy ones, with the two weakest compared in r²SCAN.", "lab_check": "Our energies of conducting compounds' boundaries have no lab check, as we found no usable measurement.", "our_tests": "These are of samples from all our crystals. Of 62 boundaries searched again, about three times as long and from other seeds, 4 fell by 3 to 5% in energy and no other by over 1%. In 30, grains 1.7 times as thick changed the energy by 1.3% on average (at most 6.5%), and the excess volume by 0.03 Å (10% of its mean). Relaxing 13 again, with no symmetry and the program's own tolerances and test for saddles, left 12 within 0.5%, while one grain of the other transformed. On six, VASP's r²SCAN was within 3% of our DFT code's in the work of separation, and in the energy within 4%, or 0.003 J/m² for a twin of 0.02.", "doubts": ["Its work of separation is an upper bound, as a larger repeat or a further search may find a weaker cut."], "geometry": {"disorientation_deg": 38.9, "lower_grain's_directions": {"x": "[1-10]", "y": "[11-2]"}, "r²SCAN_lattice_constants_A": [2.979, 2.979, 2.979], "in_series": ["the misorientation of the (114) twin, on other planes through [1-10], at 35.3° (the plane's inclination to (114))"]}, "boundary_energy_J_m2": {"r²SCAN": 1.756, "PBEsol": 1.685, "RPBE": 1.472}, "work_of_separation_J_m2": {"r²SCAN": 3.16, "PBEsol": 3.4, "RPBE": 2.6}, "agreement": "The methods agree on the sign of the boundary's energy, and span 16% of r²SCAN's value. The methods agree on the sign of the work of separation, and span 25% of r²SCAN's value.", "r²SCAN_form": {"about": "A bond joins unlike atoms within 3.22 Å, so any between like atoms go uncounted. An atom is disturbed if its nearest shells, of twelve or more atoms, lie, as a root mean square, over a tenth of the shortest bond from their places in either grain. A hole's radius is the distance from its middle to the nearest nucleus. Counts are for one boundary.", "excess_volume_A3_per_A2": 0.47, "repeat_in_coincidence_cells": 1, "repeat's_area_A2": 46.1, "the_boundary's_plane_is": "no mirror or glide plane", "disturbed_atoms_per_nm2": 36.9, "net_bonds_missing_per_nm2": 13.0, "bonds_cut_in_separation_per_nm2": 28.2, "shortest_distances_A": {"bicrystal": {"Al–Al": 2.65, "Al–Rh": 2.35, "Rh–Rh": 2.71}, "bulk": {"Al–Al": 2.98, "Al–Rh": 2.58, "Rh–Rh": 2.98}}, "roomiest_hole's_radius_A": {"bicrystal": 2.11, "bulk": 1.67}}, "r²SCAN_sites": {"about": "The 12 most disturbed of the boundary's unlike sites, and then the bulk's.", "columns": ["element", "height_over_the_boundary_A", "in_each_repeat", "bonds", "shortest_bond_A", "mean_bond_A", "voronoi_volume_A3"], "rows": [["Rh", 0.58, 1, 7, 2.49, 2.63, 14.3], ["Al", -0.82, 1, 9, 2.67, 2.83, 17.1], ["Al", -0.99, 1, 8, 2.58, 2.74, 16.3], ["Al", 1.59, 1, 6, 2.35, 2.5, 13.4], ["Rh", -0.76, 1, 7, 2.35, 2.55, 13.3], ["Al", 0.4, 1, 7, 2.41, 2.52, 13.4], ["Rh", -0.7, 1, 7, 2.4, 2.52, 13.0], ["Al", 0.38, 1, 7, 2.49, 2.77, 16.3], ["Rh", -2.21, 1, 7, 2.52, 2.58, 13.7], ["Al", 1.91, 1, 7, 2.54, 2.6, 14.2], ["Rh", 2.24, 1, 8, 2.57, 2.7, 15.1], ["Rh", -2.11, 1, 8, 2.5, 2.65, 14.4], ["Rh", "bulk", null, 8, 2.58, 2.58, 13.2], ["Al", "bulk", null, 8, 2.58, 2.58, 13.2]]}, "r²SCAN_other_forms": [{"repeat_in_coincidence_cells": 1, "boundary_energy_J_m2": 1.792, "excess_volume_A3_per_A2": 0.4}, {"repeat_in_coincidence_cells": 1, "boundary_energy_J_m2": 1.831, "excess_volume_A3_per_A2": 0.44}], "r²SCAN_structure": {"about": "The relaxed bicrystal, in Cartesian Å. One boundary lies at z = 14.23, and the other at about 0.", "cell": [[4.212, 0.0, 0.0], [2.106, 10.944, 0.0], [0.0, 0.629, 28.45]], "atoms": ["Rh 1.05 0.50 0.24", "Rh 5.27 7.89 0.29", "Al 1.05 3.19 0.35", "Al 3.16 6.43 0.53", "Al 5.27 10.25 0.98", "Rh 3.16 1.90 1.65", "Rh 1.05 5.48 1.75", "Rh 3.16 9.08 1.85", "Al 3.16 4.27 2.44", "Al 1.05 0.63 2.63", "Al 5.27 7.87 2.72", "Rh 1.05 3.06 3.38", "Rh 3.16 6.67 3.50", "Rh 5.27 10.34 3.52", "Al 3.16 1.86 4.23", "Al 1.05 5.46 4.28", "Al 3.16 9.11 4.34", "Rh 3.16 4.25 5.15", "Rh 1.05 0.62 5.17", "Rh 5.27 7.90 5.24", "Al 1.05 3.05 5.95", "Al 3.16 6.68 6.03", "Al 5.27 10.34 6.04", "Rh 3.16 1.83 6.85", "Rh 1.05 5.47 6.88", "Rh 3.16 9.12 6.91", "Al 1.05 0.60 7.72", "Al 3.16 4.27 7.73", "Al 5.27 7.90 7.81", "Rh 1.05 3.04 8.52", "Rh 5.27 10.33 8.59", "Rh 3.16 6.69 8.61", "Al 3.16 1.84 9.42", "Al 1.05 5.49 9.48", "Al 3.16 9.09 9.53", "Rh 1.05 0.60 10.24", "Rh 3.16 4.28 10.26", "Rh 5.27 7.89 10.38", "Al 1.05 3.07 11.04", "Al 5.27 10.31 11.13", "Al 3.16 6.67 11.32", "Rh 3.16 1.86 11.91", "Rh 1.05 5.46 12.01", "Rh 3.16 9.04 12.11", "Al 1.05 0.69 12.78", "Al 3.16 4.52 13.23", "Al 5.27 7.75 13.40", "Rh 1.05 3.05 13.47", "Rh 5.27 10.44 13.52", "Al 3.16 1.74 14.60", "Al 3.16 9.73 14.63", "Rh 1.05 5.48 14.81", "Rh 3.16 7.42 15.31", "Al 1.05 3.07 15.81", "Rh 5.27 9.42 16.03", "Al 3.16 5.01 16.14", "Rh 1.05 0.58 16.46", "Al 5.27 7.05 16.74", "Rh 3.16 2.58 17.11", "Al 3.16 9.04 17.35", "Rh 1.05 4.63 17.70", "Al 5.27 11.08 17.86", "Rh 3.16 6.62 18.23", "Al 1.05 2.13 18.52", "Rh 5.27 8.63 18.84", "Al 3.16 4.18 19.09", "Rh 3.16 10.66 19.38", "Al 5.27 6.22 19.67", "Rh 3.16 1.73 19.97", "Al 3.16 8.23 20.24", "Rh 1.05 3.76 20.52", "Al 5.27 10.25 20.81", "Rh 3.16 5.79 21.11", "Al 1.05 1.32 21.40", "Rh 5.27 7.81 21.69", "Al 3.16 3.34 21.97", "Rh 3.16 9.84 22.24", "Al 1.05 5.35 22.54", "Rh 3.16 0.91 22.83", "Al 3.16 7.39 23.12", "Rh 1.05 2.94 23.37", "Al 5.27 9.44 23.69", "Rh 3.16 4.96 23.98", "Al 3.16 11.43 24.35", "Rh 5.27 6.94 24.51", "Al 3.16 2.53 24.86", "Rh 3.16 8.99 25.10", "Al 1.05 4.52 25.47", "Rh 5.27 10.99 25.75", "Al 3.16 6.56 26.07", "Rh 1.05 2.15 26.18", "Al 5.27 8.50 26.40", "Rh 3.16 4.15 26.90", "Rh 5.27 6.09 27.40", "Al 3.16 1.84 27.58", "Al 3.16 9.83 27.61"]}, "run_times": ["search for the boundary's low forms, on the learned potential NEP89 (in LAMMPS) and the learned potential PET-MAD, 2 runs: 1,004 to 1,154 s each on 16 vCPUs (AMD EPYC).", "r²SCAN relaxation of the bulk, in our DFT code (2 atoms): 17 s on 16 vCPUs (AMD EPYC).", "r²SCAN relaxation of one form of the boundary, with single points of it and of the perfect crystal, in our DFT code, 4 runs (88 to 98 atoms): 307 to 522 s each on 16 vCPUs (AMD EPYC, Intel Xeon).", "r²SCAN relaxation of one form of the boundary, with single points of it and of the perfect crystal, in our DFT code (204 atoms): 435 s on 32 vCPUs (AMD EPYC).", "r²SCAN single points of the bicrystal and the perfect crystal, in our DFT code, 3 runs (94 to 98 atoms): 1,256 to 2,592 s each on 16 vCPUs (AMD EPYC).", "search for the weakest cut, on the learned potential PET-MAD (96 atoms): 104 s on 16 vCPUs (AMD EPYC).", "r²SCAN relaxation and single point of the cleaved cell, in our DFT code, 2 runs (96 atoms): 722 to 823 s each on 32 vCPUs (AMD EPYC, Intel Xeon).", "PBEsol relaxation of the bulk, in our DFT code (2 atoms): 13 s on 16 vCPUs (AMD EPYC).", "PBEsol single points of the bicrystal and the perfect crystal, in our DFT code (96 atoms): 740 s on 16 vCPUs (Intel Xeon).", "PBEsol single point of the cleaved cell, in our DFT code (96 atoms): 232 s on 32 vCPUs (AMD EPYC).", "RPBE relaxation of the bulk, in our DFT code (2 atoms): 14 s on 16 vCPUs (AMD EPYC).", "RPBE single points of the bicrystal and the perfect crystal, in our DFT code (96 atoms): 479 s on 16 vCPUs (AMD EPYC).", "RPBE single point of the cleaved cell, in our DFT code (96 atoms): 260 s on 32 vCPUs (AMD EPYC)."]}